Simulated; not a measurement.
{"formula": "Ac2ReO5", "space_group": "I4/m", "property": "effective masses", "method": {"name": "r²SCAN without spin–orbit coupling or phonons, as the bare bands' conductivity masses, averaged over each edge's carriers at 300 K", "program": "The DFT code and BoltzTraP2 26.3.1"}, "notes": ["A carrier's mass is the harmonic mean over directions.", "The distance to the next band is the least at one k-point, among the states within 0.1 eV of the edge.", "Spin–orbit coupling on its heavy atoms can change the masses markedly.", "Coordinates of k are in the reciprocal axes of the conventional cell.", "The remaining notes are on the crystal's structure and ground state.", "The gap in r²SCAN is typically 20 to 30% too narrow, by our tests.", "With spin–orbit coupling a gap in r²SCAN is usually too narrow, so it needn't be nearer the real one than the gap without."], "caution": "Some of these results are doubtful; see the notes after them.", "structure": {"cell": {"a": 9.166, "c": 6.22}, "sites": [["Ac", "8h", 0.1087, 0.3166, 0], ["Re", "4e", 0, 0, 0.3183], ["O", "4d", 0, 0.5, 0.25], ["O", "16i", 0.0917, 0.8176, 0.2447]], "relaxed_in": "r²SCAN", "starting_structure": "a guess, made by putting other elements into another crystal's structure, and relaxing or resizing it with learned potentials"}, "values": {"electron_mass_mₑ": 8.3, "electron_masses_by_direction_mₑ": {"in the ab plane": 9.5, "along c": 6.6}, "electron_density_of_states_mass_mₑ": 10, "effective_density_of_conduction_states_at_300_K_per_cm3": 8.5e+20, "conduction_bottom_at": "zone-boundary point k = (0.5, 0.5, 0.5)", "distance_to_the_next_conduction_band_eV": 0.42, "hole_mass_mₑ": 4.2, "hole_masses_by_direction_mₑ": {"in the ab plane": 13, "along c": 1.8}, "hole_density_of_states_mass_mₑ": 14, "effective_density_of_valence_states_at_300_K_per_cm3": 1.3e+21, "valence_top_at": "near k = (0.5, 0.5, 0.4)", "distance_to_the_next_valence_band_eV": 0.0}, "ground_state": {"method": "r²SCAN", "program": "dft", "energy_above_hull_meV_per_atom": 0, "magnetic_order": "none"}, "notes_on_the_results": {"notes": ["With spin–orbit coupling the conduction bottom is at Γ, so the electrons' masses may differ from these."], "on_the_method": {"known_error": "We have no test on bands as narrow as its electrons' and holes', whose masses depend strongly on the functional, and whose real carriers often hop as small polarons."}}, "run_times": {"this_property": ["r²SCAN single point with band energies, 2 runs (16 atoms, 32 k-points): 10 s (bands at 1 k-point) and 21 s (bands at 42 k-points) on 4 vCPUs (AMD EPYC).", "r²SCAN single point with band energies, 4 runs (16 atoms, 32 k-points): from 17 s (bands at 157 k-points) to 29 s (bands at 320 k-points) on 16 vCPUs (AMD EPYC), summing to 99 s.", "BoltzTraP2, band interpolation and Boltzmann transport (16 atoms, 4 bands, 437 irreducible k-points): 7 s on 4 vCPUs (AMD EPYC).", "Together these used 29 vCPU-minutes."]}}